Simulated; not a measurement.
{"formula": "Fr2AgCuF6", "space_group": "I4/mmm", "property": "relaxed structure and formation energy", "method": {"name": "r²SCAN", "program": "dft", "known_error": "On oxides and halides in our tests, it missed measured formation enthalpies by 0.07 eV per atom and volumes by 1% on average."}, "notes": ["A learned potential took the relaxation's first steps, and DFT finished it. No distortion of lower symmetry was looked for, except any that an order of spins or orbitals brings, so the crystal may be unstable against one.", "The values with spin–orbit coupling rest on a further run, with no atom moved and the spins started along c. All the others leave it out.", "The hull is built from a list of measured and predicted phases of these elements, in the same method. Most of those were relaxed by a learned potential and then loosely by DFT, which in a few left the potential's cell as it was.", "A label such as F1 counts that element's sites, in the structure's order.", "Nearly all the compounds of Fr from which the hull is built are copies of like elements' compounds, so a missing competing phase is likelier than usual.", "Francium has no stable isotope, so this crystal is radioactive.", "Its gap is called direct or indirect in the zone of the magnetic cell, which is twice as large as the crystal's primitive cell and folds its bands.", "r²SCAN can choose the wrong magnetic order, or give one to a crystal that really has none."], "caution": "Some of these results are doubtful; see the notes after them.", "values": {"formation_energy_eV_per_atom": -2.184, "energy_above_hull_meV_per_atom": 0, "band_gap_eV": 0.82, "gap_is_direct": false, "least_direct_gap_eV": 0.85, "density_g_per_cm3": 7.12, "volume_Å3_per_atom": 17.05, "magnetic_order": "antiferromagnetic", "kind_of_order_is_decided_in_this_method": true, "net_moment_μB_per_formula_unit": 0.0, "formation_energy_with_spin_orbit_eV_per_atom": -2.185, "band_gap_with_spin_orbit_eV": 0.8, "dimensions_of_bonding": 3, "is_polar": false, "nearest_neighbours_Å": {"Cu–F": 1.93, "Ag–F": 2.33, "Fr–F": 3.11}, "neighbours": {"Fr": "12 F (8 at 3.11 and 4 at 3.15 Å) [FrF₁₂ cuboctahedron]", "Ag": "6 F (2 at 2.33 and 4 at 2.52 Å) [AgF₆ octahedron]", "Cu": "6 F (4 at 1.93 and 2 at 1.96 Å) [CuF₆ octahedron]", "F1": "1 Cu at 1.96 Å, 1 Ag at 2.33 Å (Cu–F–Ag 180°) and 4 Fr at 3.15 Å", "F2": "1 Cu at 1.93 Å, 1 Ag at 2.52 Å (Cu–F–Ag 180°) and 4 Fr at 3.11 Å"}, "shortest_distances_of_other_pairs_Å": {"Fr–Ag": 3.81, "Fr–Cu": 3.81}, "lowest_mixture_of_other_formulas": [{"formula": "FrAgF3", "space_group": "I4/mcm", "share_of_atoms": 0.471, "formation_energy_eV_per_atom": -2.044, "structure_is_by_analogy": true}, {"formula": "Fr7Cu6F19", "space_group": "P2_1/c", "share_of_atoms": 0.457, "formation_energy_eV_per_atom": -2.35, "structure_is_by_analogy": true}, {"formula": "FrCu2F6", "space_group": "I4_1/amd", "share_of_atoms": 0.051, "formation_energy_eV_per_atom": -2.125, "structure_is_by_analogy": true}, {"formula": "Ag2CuF4", "space_group": "P2_1/c", "share_of_atoms": 0.02, "formation_energy_eV_per_atom": -1.465, "structure_is_from": "our own calculations"}], "energy_above_that_mixture_meV_per_atom": -8}, "structure": {"cell": {"a": 6.299, "c": 8.596}, "sites": [["Fr", "4d", 0, 0.5, 0.25], ["Ag", "2a", 0, 0, 0], ["Cu", "2b", 0, 0, 0.5], ["F", "4e", 0, 0, 0.2715], ["F", "8h", 0.2832, 0.2832, 0]], "relaxed_in": "r²SCAN", "before_relaxation": {"source": "a guess, made by putting other elements into another crystal's structure, with its cell estimated from like compounds, by learned potentials and a fit to DFT's volumes", "space_group": "I4/mmm", "cell": {"a": 6.204, "c": 9.089}, "sites": [["Fr", "4d", 0, 0.5, 0.25], ["Ag", "2a", 0, 0, 0], ["Cu", "2b", 0, 0, 0.5], ["F", "4e", 0, 0, 0.2346], ["F", "8h", 0.2852, 0.2852, 0]]}}, "notes_on_the_results": {"notes": ["Through its 6 F, Ag shares corners with 6 Cu. Through its 6 F, Cu shares corners with 6 Ag. That count leaves out Fr.", "The formation energy is relative to bcc Fr (a calculated form, as the solid has never been made), fcc Ag, fcc Cu and F₂ molecules.", "Another structure of this formula, one built by analogy with a form of Cs₂AgCuF₆, in space group I4/mmm too but with its atoms arranged differently, lies 17 meV per atom above the crystal.", "Without a U, the gap in r²SCAN of a compound with moments on an open d shell can be several times too narrow."]}, "run_times": {"relaxation_and_ground_state": ["The learned potential PET-MAD, first guess at the structure, which DFT may not use (10 atoms): 13 s on 4 vCPUs (Intel Xeon).", "r²SCAN single point, 12 runs: from 13 s (10 atoms, 144 k-points, light settings) to 45 s (10 atoms, 192 k-points, spin-polarised, light settings) on 4 vCPUs, summing to 6.0 min.", "r²SCAN single point, 7 runs (spin-polarised): from 11 s (20 atoms, 96 k-points, light settings) to 5.5 min (20 atoms, 108 k-points, light settings) on 16 vCPUs, summing to 7.2 min.", "r²SCAN relaxation, 3 runs (spin-polarised): from 24 s (20 atoms, 64 k-points, 2 steps) to 3.3 min (20 atoms, 108 k-points, 12 steps) on 16 vCPUs (AMD EPYC), summing to 4.5 min.", "r²SCAN relaxation (10 atoms, 6×6×6 k-mesh, 6 steps): 2.5 min on 4 vCPUs (Intel Xeon).", "r²SCAN single point with band energies, 3 runs (20 atoms, 256 k-points, spin-polarised): from 19 s (bands at 7 k-points) to 54 s (bands at 61 k-points) on 16 vCPUs, summing to 99 s.", "r²SCAN single point with band energies (20 atoms, 36 k-points, bands at 10 k-points, spin-polarised): 68 s on 4 vCPUs (Intel Xeon).", "r²SCAN+SOC single point with band energies (20 atoms, 36 k-points, bands at 10 k-points): 91 s on 16 vCPUs (AMD EPYC).", "Together these used 4.6 vCPU-hours."]}}